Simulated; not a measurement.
{"formula": "SnSb6Te10", "space_group": "R-3m", "property": "orbital make-up of the electronic states", "method": {"name": "r²SCAN+rVV10, with Löwdin's projections of the states", "program": "our DFT code", "known_error": "In our tests on 61 crystals, our DFT code and VASP agreed within 0.05 eV on a centre and 1 point on a share nine times in ten, but another choice of orbitals often changes a share by 10 to 60% of itself, and typically moves a centre by 0.1 eV, or by 0.3 for an early metal's d and 0.7 for a metal's p."}, "notes": ["Our DFT code projects the states on free atoms' orbitals, made orthogonal by Löwdin's method, and our own script averages over energy, so counts and shares are approximate.", "A shell's centre is the mean energy of the middle 80% of its filled states, over all its element's atoms, and its marks are the means around their 10% and 90% points. Its count includes its share of the bonds, so a formally empty shell has one too.", "Energies are from the valence-band top, and states are counted down to −17 eV. A shell may have gaps between its marks, so its centre is a mean and needn't be a level. Weight in a distant band can pull a mark far out, and the centre too.", "The shares of the highest filled and the lowest empty state are means over any states that are degenerate with them. Those within 0.3 eV can differ, since a flatter band nearby can outweigh that state.", "The rest of the states lies in shells that aren't named, such as most elements' outer s, or in no orbital, as between the atoms.", "These states are calculated without spin–orbit coupling, which would split Sb 5p, Sn 5p and Te 5p, and could mix or swap the make-up of the band edges.", "The remaining notes are on the crystal's structure and ground state.", "The ground state's band edges weren't searched for again with spin–orbit coupling, so its gap with that may be too wide. The ground state's two gaps alone don't show whether spin–orbit coupling has inverted the bands.", "Without spin–orbit coupling, a narrow gap in r²SCAN+rVV10 of a compound of Sb, Te, Hg or Tl can be too wide as well as too narrow.", "With spin–orbit coupling a gap in r²SCAN+rVV10 is usually too narrow, unless the bands are inverted, so it needn't be nearer the real one than the gap without."], "values": {"filled_shells": {"Sn 5s": {"electrons_per_atom": 1.9, "centre_eV": -6.37, "lower_mark_eV": -9.8, "upper_mark_eV": -0.9}, "Sn 5p": {"electrons_per_atom": 2.0, "centre_eV": null, "lower_mark_eV": null, "upper_mark_eV": -1.7}, "Sb 5s": {"electrons_per_atom": 1.9, "centre_eV": -9.24, "lower_mark_eV": -12.7, "upper_mark_eV": -2.3}, "Sb 5p": {"electrons_per_atom": 2.8, "centre_eV": null, "lower_mark_eV": null, "upper_mark_eV": -2.2}, "Te 5s": {"electrons_per_atom": 1.9, "centre_eV": -11.46, "lower_mark_eV": -12.9, "upper_mark_eV": -7.2}, "Te 5p": {"electrons_per_atom": 4.3, "centre_eV": -2.96, "lower_mark_eV": -6.2, "upper_mark_eV": -1.0}}, "shares_within_0.3_eV_of_the_valence_band_top_percent": {"Te 5p": 69, "Sb 5s": 11, "Sb 5p": 7, "Sn 5s": 6, "Te 5s": 2, "Sn 5p": 1, "the rest": 3}, "shares_within_0.3_eV_of_the_conduction_band_bottom_percent": {"Sb 5p": 59, "Te 5p": 26, "Te 5s": 6, "Sn 5p": 4, "Sb 5s": 1, "the rest": 4}, "shares_of_the_highest_filled_state_percent": {"Te 5p": 72, "Sb 5s": 17, "Sn 5s": 3, "Sb 5p": 2, "Te 5s": 1, "the rest": 5}, "shares_of_the_lowest_empty_state_percent": {"Sb 5p": 58, "Te 5s": 20, "Te 5p": 12, "Sn 5p": 4, "Sb 5s": 2, "the rest": 4}}, "structure": {"cell": {"a": 4.307, "c": 103.674}, "sites": [["Sn", "3a", 0, 0, 0], ["Sb", "6c", 0, 0, 0.2351], ["Sb", "6c", 0, 0, 0.2959], ["Sb", "6c", 0, 0, 0.4696], ["Te", "6c", 0, 0, 0.0536], ["Te", "6c", 0, 0, 0.1172], ["Te", "6c", 0, 0, 0.1808], ["Te", "6c", 0, 0, 0.3516], ["Te", "6c", 0, 0, 0.4153]], "relaxed_in": "r²SCAN+rVV10", "starting_structure": "a guess, made by putting other elements into another crystal's structure, and relaxing or resizing it with learned potentials"}, "ground_state": {"method": "r²SCAN+rVV10", "program": "our DFT code", "energy_above_hull_meV_per_atom": 0, "magnetic_order": "none"}, "notes_on_the_results": {"notes": ["Part of Sn 5p lies far down, among the s bands, which pull its lower mark down to −11.3 eV, and can pull its centre too, which comes out at −4.14 eV, so neither is given as a value.", "Part of Sb 5p lies far down, among the s bands, which pull its lower mark down to −9.6 eV, and can pull its centre too, which comes out at −4.17 eV, so neither is given as a value."]}, "run_times": {"this_property": ["Our DFT code, r²SCAN+rVV10 single point with density of states (17 atoms, 8×8×8 k-mesh, 15×15×15 k-mesh for the density of states): 3.6 min on 16 vCPUs (AMD EPYC)."]}}